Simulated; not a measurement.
{"formula": "Ca3Rh9Sn3Si2", "space_group": "P-62m", "property": "Bader charges", "method": {"name": "r²SCAN, with Bader's analysis of the density", "program": "our DFT code", "known_error": "In our tests on over 100 crystals, our DFT code's and VASP's mean charges of an element differed by 0.01 e in the median, and by about 0.3 e at most, in perchlorates, where our DFT code's match a calculation with all the electrons."}, "notes": ["Sites are numbered by element in the order of the structure's list, and are given only where an element's atoms differ by 0.05 e or more.", "A Bader charge is not an oxidation state: in a salt it's usually smaller, and in an alloy it also counts how the atoms share the space.", "Our own script averages the atoms' charges, and gives any maximum of the density on a bond between two like atoms of a non-metal or metalloid to those atoms.", "Electrons between the atoms, as in an electride, count as an atom's unless the density has a maximum there.", "The values leave out spin–orbit coupling."], "values": {"mean_charges_e": {"Ca": 1.36, "Rh": -0.83, "Sn": 0.54, "Si": 0.88}, "charges_of_unlike_sites_e": {"Rh1": -0.66, "Rh2": -0.91}, "mean_basin_volumes_Å3": {"Ca": 12.3, "Rh": 19.8, "Sn": 17.1, "Si": 10.4}}, "structure": {"cell": {"a": 9.996, "c": 3.316}, "sites": [["Ca", "3f", 0.4053, 0, 0], ["Rh", "3g", 0.1621, 0, 0.5], ["Rh", "6k", 0.1875, 0.706, 0.5], ["Sn", "3f", 0.7613, 0, 0], ["Si", "2c", "1/3", "2/3", 0]], "relaxed_in": "r²SCAN", "starting_structure": "a guess, made by putting other elements into another crystal's structure, and relaxing or resizing it with learned potentials"}, "ground_state": {"method": "r²SCAN", "program": "our DFT code", "energy_above_hull_meV_per_atom": 0, "magnetic_order": "none"}, "run_times": {"this_property": ["Our DFT code, r²SCAN single point with Bader charges (17 atoms, 375 k-points): 72 s on 4 vCPUs (AMD EPYC)."]}}